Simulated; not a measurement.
{"material": "amorphous Ge₂₈Si₂₀Te₅₂", "family": "chalcogenide glasses", "design": {"Ge": 28, "As": 0, "Sb": 0, "Si": 20, "Ga": 0, "chalcogens": {"Te": 100}}, "nominal_atomic_percent": {"Ge": 28, "Si": 20, "Te": 52.0}, "method": "One small cell of this glass, which a learned potential quenched from the melt. r²SCAN-D3 in the DFT code relaxed the atoms without spin, in a cell whose volume the potential had set, and HSE06 was run on the result. A gap lies between a cell's highest filled and lowest empty levels at Γ. The gap without tail states leaves about four orbitals per hundred atoms out of each band. The formation energy is from the elements' crystals, with no correction. The quench is many orders of magnitude faster than any real melt's, and the glass has no hydrogen or pores, so a deposited film may be denser or lighter. This composition may crystallise or unmix when it is really melted. In tests r²SCAN-D3 lowered the potential's resting cells by 20 to 75 meV/atom, so the potential's structures are approximate.", "check_against_measurements": "None of these values has been checked against measurements.", "atoms_in_the_cell": {"Ge": 23, "Si": 16, "Te": 42}, "shows_crystalline_order": false, "formation_energy_ev_per_atom": 0.063, "r2scan_gap_ev": 0.229, "r2scan_gap_without_tail_states_ev": 1.043, "hse06_gap_ev": 0.367, "hse06_gap_without_tail_states_ev": 1.361, "relaxation": {"converged": true, "steps": 18, "energy_change_ev": -1.937, "largest_force_left_ev_per_angstrom": 0.053}, "structure_from_the_learned_potential": {"cubic_cell_side_angstrom": 13.834, "positions_angstrom": {"Ge": [[11.077, 12.088, 3.683], [10.747, 0.588, 4.934], [4.58, 1.482, 13.701], [11.37, 11.462, 10.203], [5.921, 12.348, 10.297], [3.099, 3.493, 6.728], [1.573, 4.754, 13.333], [6.667, 1.108, 7.385], [11.04, 4.456, 5.515], [9.216, 3.649, 11.397], [6.516, 0.723, 11.374], [5.32, 9.054, 8.031], [7.377, 7.254, 11.464], [9.562, 12.4, 11.652], [8.452, 8.78, 1.086], [12.704, 10.626, 7.029], [11.954, 1.163, 8.398], [5.607, 8.262, 12.98], [12.36, 8.381, 7.998], [3.411, 11.778, 0.031], [8.855, 3.592, 3.033], [13.262, 4.475, 6.76], [3.446, 9.467, 12.974]], "Si": [[0.119, 9.049, 3.631], [3.543, 11.878, 10.215], [0.519, 9.877, 1.498], [13.262, 4.311, 10.67], [13.467, 3.078, 8.719], [5.822, 4.573, 0.894], [4.687, 3.764, 2.829], [0.303, 12.355, 7.87], [11.763, 12.288, 1.368], [5.292, 6.24, 5.875], [7.583, 10.963, 11.333], [10.44, 8.899, 4.732], [6.968, 10.192, 13.45], [12.331, 10.301, 4.724], [5.96, 2.717, 4.493], [1.687, 11.902, 1.74]], "Te": [[2.981, 2.073, 2.035], [7.747, 1.194, 3.609], [7.259, 5.004, 10.162], [6.36, 8.487, 5.58], [3.605, 5.786, 4.009], [10.55, 7.147, 2.907], [2.405, 9.25, 4.668], [4.337, 6.487, 8.183], [7.062, 4.433, 6.008], [2.649, 9.53, 10.535], [9.808, 13.418, 0.278], [4.37, 1.194, 5.747], [1.229, 6.032, 10.974], [4.293, 4.082, 12.697], [0.505, 6.791, 7.404], [5.881, 12.124, 0.859], [9.938, 2.531, 7.05], [9.513, 7.36, 12.93], [10.124, 7.513, 6.852], [2.603, 11.962, 4.093], [12.229, 10.117, 0.166], [13.276, 6.622, 3.367], [6.614, 12.279, 7.798], [11.489, 2.678, 3.344], [9.059, 0.876, 10.377], [7.84, 9.076, 9.61], [1.0, 3.366, 4.999], [13.629, 2.797, 12.624], [0.008, 13.777, 1.401], [12.102, 8.966, 10.518], [1.886, 7.979, 0.56], [2.814, 13.644, 12.059], [5.356, 2.143, 9.497], [13.505, 13.022, 10.256], [8.021, 3.425, 0.409], [8.804, 10.744, 3.995], [1.985, 2.287, 8.916], [2.836, 12.272, 7.77], [11.041, 5.353, 10.212], [13.401, 0.354, 6.196], [6.135, 7.089, 1.459], [10.433, 11.724, 7.737]]}}, "structure_relaxed_by_dft": {"cubic_cell_side_angstrom": 13.834, "positions_angstrom": {"Ge": [[10.843, 12.193, 3.492], [10.731, 0.914, 4.802], [5.19, 1.457, 13.658], [11.281, 11.511, 9.932], [5.887, 12.288, 10.335], [3.108, 3.329, 6.945], [1.42, 4.602, 13.776], [6.725, 1.096, 7.431], [11.329, 5.06, 5.436], [9.595, 4.393, 11.889], [6.3, 0.728, 11.292], [5.223, 9.043, 8.142], [7.295, 7.149, 11.38], [9.493, 12.424, 11.368], [8.361, 8.438, 1.168], [12.615, 10.807, 6.813], [12.054, 1.574, 8.313], [5.63, 8.273, 12.934], [12.417, 8.541, 7.791], [3.526, 11.669, 0.083], [8.918, 3.411, 2.867], [13.363, 4.796, 6.986], [3.414, 9.363, 12.945]], "Si": [[0.069, 9.093, 3.699], [3.515, 11.826, 10.287], [0.655, 9.767, 1.557], [13.365, 4.42, 10.882], [13.746, 3.323, 8.897], [5.561, 4.57, 0.952], [4.586, 3.694, 2.922], [0.361, 12.421, 7.694], [11.785, 12.113, 1.246], [5.273, 6.227, 6.03], [7.587, 10.883, 11.316], [10.366, 8.927, 4.481], [7.134, 10.058, 13.491], [12.169, 10.406, 4.514], [6.018, 2.739, 4.525], [1.806, 11.79, 1.818]], "Te": [[3.019, 1.929, 2.265], [7.771, 1.088, 3.755], [7.473, 4.876, 10.212], [6.228, 8.509, 5.657], [3.541, 5.658, 4.209], [10.573, 7.316, 2.516], [2.105, 9.265, 5.167], [4.306, 6.44, 8.329], [7.091, 4.462, 6.025], [2.446, 9.554, 10.57], [9.968, 13.306, 13.781], [4.445, 1.213, 5.79], [1.121, 6.189, 11.583], [4.153, 3.977, 12.768], [0.757, 7.124, 7.515], [6.015, 12.028, 0.844], [10.195, 2.858, 6.845], [9.44, 7.147, 12.864], [10.245, 7.425, 6.63], [2.906, 11.79, 4.086], [12.514, 10.05, 13.831], [13.239, 6.653, 3.507], [6.458, 12.231, 7.777], [11.362, 2.318, 2.618], [8.814, 0.926, 10.342], [7.824, 8.995, 9.57], [1.012, 3.402, 5.241], [13.36, 2.832, 12.806], [0.057, 13.596, 1.575], [11.874, 8.974, 10.304], [2.205, 7.933, 0.899], [2.746, 13.433, 12.144], [5.244, 2.2, 9.38], [13.458, 12.982, 10.048], [7.566, 3.177, 0.356], [8.632, 10.651, 3.851], [1.991, 1.869, 8.946], [2.949, 12.183, 7.769], [11.204, 5.331, 9.938], [13.397, 0.629, 6.118], [5.832, 7.132, 1.481], [10.291, 11.789, 7.548]]}}, "run_times": ["a learned potential's quench at 0.5 K/ps in LAMMPS, 4 melts to a run, 4 runs (400 atoms): 6,197 to 6,315 s each on 4 vCPUs (AMD EPYC).", "a learned potential's quench of 6 small cells in LAMMPS (79 atoms): 292 s on 4 vCPUs (AMD EPYC).", "r²SCAN-D3 relaxation, 6 runs (79 to 81 atoms): 138 to 391 s each on 16 vCPUs (AMD EPYC).", "r²SCAN-D3 single point, 6 runs (79 to 81 atoms): 9 to 16 s each on 16 vCPUs (AMD EPYC).", "HSE06 single point, 6 runs (79 to 81 atoms): 24 to 54 s each on 16 vCPUs (AMD EPYC, Intel Xeon)."]}